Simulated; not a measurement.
{"step": "CH3C(O)CHC(CH2)O* → CH2C(O)CHC(CH2)O* + H*", "face": "Rh(100)", "method": "r²SCAN+rVV10 single points in two plane-wave PAW programs, our DFT code and VASP 6.6.1 (at 600 eV, mostly on its GW or hard potentials, with real-space projectors and from a rough start in RPBE), on a saddle and the minima on its two sides, as rev-vdW-DF2 made them from a learned potential's path. They share the slab of 80 atoms, the k-mesh and the smearing. Both values are without spin, so that they can be compared. rev-vdW-DF2 found no moment at the saddle, though r²SCAN may have a lower, magnetic state. The minima needn't be the lowest states of the reactants and products, and a star marks what is adsorbed. This tests the programs, and says nothing of the functional's own error.", "bonded": {"before": "C to 1 Rh (×2); O to 2 Rh (×2)", "top": "C to 1 Rh (×5); O to 2 Rh (×2); H to 1 Rh", "after": "C to 1 Rh (×3); O to 2 Rh (×2); H to 3 Rh"}, "top_above_the_minimum_before_it_eV": {"our DFT code": 0.137, "VASP": 0.133, "difference": "0.004 eV, 3.0% of their mean size"}, "top_above_the_minimum_after_it_eV": {"our DFT code": 0.653, "VASP": 0.653, "difference": "0.000 eV, 0.0% of their mean size"}, "run_times": ["r²SCAN+rVV10 single point on a slab in our DFT code, with a search for lower electronic states, 3 runs (93 atoms): 272 to 691 s each on 16 vCPUs (Intel Xeon)."]}